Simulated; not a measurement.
{"formula": "Ni12ZnIn3", "space_group": "P4/mmm", "property": "Bader charges", "method": {"name": "r²SCAN, with Bader's analysis of the density", "program": "our DFT code", "known_error": "In our tests on over 100 crystals, our DFT code's and VASP's mean charges of an element differed by 0.01 e in the median, and by about 0.3 e at most, in perchlorates, where our DFT code's match a calculation with all the electrons."}, "notes": ["Sites are numbered by element in the order of the structure's list, and are given only where an element's atoms differ by 0.05 e or more.", "A Bader charge is not an oxidation state: in a salt it's usually smaller, and in an alloy it also counts how the atoms share the space.", "Our own script averages the atoms' charges, and gives any maximum of the density on a bond between two like atoms of a non-metal or metalloid to those atoms.", "Electrons between the atoms, as in an electride, count as an atom's unless the density has a maximum there.", "The remaining notes are on the crystal's structure and ground state.", "r²SCAN can give a metal moments that are too large, or that the real one lacks, and can choose the wrong order."], "structure": {"cell": {"a": 3.672, "c": 14.534}, "sites": [["Ni", "1a", 0, 0, 0], ["Ni", "1b", 0, 0, 0.5], ["Ni", "2g", 0, 0, 0.2446], ["Ni", "4i", 0, 0.5, 0.114], ["Ni", "4i", 0, 0.5, 0.3715], ["Zn", "1c", 0.5, 0.5, 0], ["In", "1d", 0.5, 0.5, 0.5], ["In", "2h", 0.5, 0.5, 0.2423]], "relaxed_in": "r²SCAN", "starting_structure": "a guess, made by putting other elements into a known structure and scaling its cell"}, "values": {"mean_charges_e": {"Ni": -0.16, "Zn": 0.31, "In": 0.54}, "charges_of_unlike_sites_e": {"Ni1": -0.09, "Ni2": -0.19, "Ni3": -0.19, "Ni4": -0.15, "Ni5": -0.17}, "mean_basin_volumes_Å3": {"Ni": 11.9, "Zn": 10.6, "In": 14.0}}, "ground_state": {"method": "r²SCAN", "program": "our DFT code", "energy_above_hull_meV_per_atom": 62, "magnetic_order": "ferromagnetic"}, "run_times": {"this_property": ["Our DFT code, r²SCAN single point with Bader charges (16 atoms, 1,296 k-points, spin-polarised): 3.4 min on 16 vCPUs (Intel Xeon)."]}}